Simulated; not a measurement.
{"formula": "Sr3LaRhO6", "space_group": "R-3c", "property": "elastic stiffness", "method": {"name": "r²SCAN, from the stresses under strains of about 1% with the atoms relaxed, at 0 K", "program": "dft", "known_error": "In our tests of r²SCAN on semiconductors and insulators without moments, the bulk modulus was typically 6% from the measured one (167 crystals), and the shear modulus 4%, mostly too high (57)."}, "notes": ["The constants are the independent ones, in Voigt's notation, with x along a and y in the plane of a and b.", "The first three moduli are a polycrystal's, as Hill's means of Reuss's and Voigt's bounds, and they give the sound speeds and the Debye temperature. The hydrostatic bulk modulus is a single crystal's, in the limit of zero pressure. The minimum conductivity is Cahill's estimate of what vibrations alone would carry in the same solid fully disordered, at high temperature, and isn't the crystal's.", "An elastically stable crystal can still have unstable vibrations.", "The remaining notes are on the crystal's structure and ground state.", "In our tests on compounds of Rh, Ir, Pd, Pt or Au with oxygen or a halogen, the gap in r²SCAN was typically 30 to 50% narrower than HSE06's, which may itself be too wide."], "values": {"bulk_modulus_GPa": 111, "shear_modulus_GPa": 56.5, "young_modulus_GPa": 145, "poisson_ratio": 0.28, "elastically_stable": true, "elastic_constants_GPa": {"C11": 164, "C12": 73.2, "C13": 73.3, "C33": 249, "C44": 64.2, "C14": 10.1}, "density_g_per_cm3": 6.11, "hydrostatic_bulk_modulus_GPa": 109, "bulk_modulus_bounds_GPa": [109, 113], "shear_modulus_bounds_GPa": [54.4, 58.6], "universal_anisotropy_index": 0.42, "bulk_over_shear_modulus": 1.97, "young_moduli_along_x_y_z_GPa": [121, 121, 204], "linear_compressibilities_along_x_y_z_per_TPa": [3.63, 3.63, 1.88], "longitudinal_sound_speed_km_per_s": 5.52, "transverse_sound_speed_km_per_s": 3.04, "mean_sound_speed_km_per_s": 3.39, "debye_temperature_K": 411, "minimum_lattice_thermal_conductivity_W_per_m_K": 1.1}, "structure": {"cell": {"a": 9.831, "c": 11.695}, "sites": [["Sr", "18e", 0.3714, 0, 0.25], ["La", "6a", 0, 0, 0.25], ["Rh", "6b", 0, 0, 0], ["O", "36f", 0.0263, 0.1853, 0.395]], "relaxed_in": "r²SCAN", "starting_structure": "a guess, made by putting other elements into another crystal's structure, and relaxing or resizing it with learned potentials"}, "ground_state": {"method": "r²SCAN", "program": "dft", "energy_above_hull_meV_per_atom": 0, "magnetic_order": "none"}, "run_times": {"this_property": ["r²SCAN relaxation in a fixed cell for the elastic constants, 5 runs (22 atoms, 54 k-points): from 9 s (1 step) to 18 s (4 steps) on 16 vCPUs (AMD EPYC), summing to 71 s."]}}